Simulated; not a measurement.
{"property": "energy of slip along a plane", "host": "ZnS", "host_structure": "zinc-blende", "slip": "slip by 1/2[1 1 0] on (0 0 1)", "series": ["The slip by 1/2[1 1 0] on (0 0 1) in zinc-blende crystals", "Slip in zinc-blende ZnS"], "definition": "It's the generalised stacking-fault energy: the excess over the perfect crystal, for each unit of area, as the crystal above a plane slips on that below. Its highest value is the unstable fault energy, and isn't a dislocation's Peierls barrier. On the straight path the atoms and the cell relax only along the normal. Its second half mirrors its first. No atom relaxes along the vector, and the plane keeps its smallest cell, so a lower route may exist. Where the plane has unlike gaps between its layers of atoms, the curve is for one of them, which the structure shows.", "method": "r²SCAN, with plane waves and PAW, in a leaning periodic cell of 16 atoms with no vacuum, and one slip plane in its 22 Å. The learned potential PET-MAD mapped 143 shifts, up to 1.3 Å to either side of the straight path. It found no route over 4% lower, and r²SCAN's top fell by under 2% when it was shaken and freed sideways. The plane waves faded out smoothly about a cutoff of 360 eV, with Gaussian smearing of 0.05 eV, and energies are taken to zero width. It was relaxed on 7×7×1 (generalised) k-points, and its energy is on 12×12×1. The DFT code's search for lower electronic states ran on each final structure, and included magnetic ones. HSE06, PBEsol and LDA repeated the highest points as single points on r²SCAN's structures, at 300, 300 and 300 eV. The structures were scaled by 0.994 for PBEsol and 0.983 for LDA, which brings the pure host to that functional's own volume. HSE06 took the coarser mesh, and its energies add r²SCAN's change from that to the finer one. There is no spin–orbit coupling, and no vibration or temperature. Neighbours are listed out to 2.85 Å, or to 1.22 times the nearest one's distance if that is more.", "known_errors": "The energy of slip hasn't been checked against measurements. Cells half as long again moved six curves' tops by 0.3% on average. A search on a wider grid, with about four times the points, found no lower unbroken path for any of 20 curves drawn at random.", "geometry_r2SCAN": {"vector_in_the_printed_cells_ang": [0.0, 3.812, 0.0], "its_length_ang": 3.812, "gap_between_the_atomic_planes_ang": 1.348}, "straight_path": {"highest_energy_mJ_per_m2": {"r2SCAN": 1988, "HSE06": 1946, "PBEsol": 1879, "LDA": 1991}, "agreement": "The methods agree on the sign. They span 112, or 6% of their mean size.", "its_share_of_the_vector": 0.5, "steepest_slope_r2SCAN_GPa": 17.66, "curve_r2SCAN": {"share_of_the_vector": [0.071, 0.143, 0.214, 0.286, 0.357, 0.429, 0.5], "energy_mJ_per_m2": [57.9, 235, 537, 956, 1431, 1829, 1988], "restoring_stress_GPa": [4.27, 8.78, 13.4, 17.0, 17.06, 11.12, 0.0], "expansion_along_the_normal_ang": [0.0, -0.01, 0.0, 0.03, 0.08, 0.15, 0.18], "gap_on_the_mesh_eV": [3.09, 2.94, 2.67, 2.29, 1.87, 1.28, 1.0], "shortest_distance_across_the_plane_ang": ["S–Zn 2.34", "S–Zn 2.37", "S–Zn 2.43", "S–Zn 2.52", "S–Zn 2.66", "S–Zn 2.83", "S–Zn 3.00"]}, "at_the_highest_point_r2SCAN": {"on_the_coarser_mesh_mJ_per_m2": 1989, "nearest_inequivalent_atoms": [{"element": "S", "height_ang": -3.44, "neighbours_ang": "2 Zn at 2.328, 2 Zn at 2.335", "bader_charge_e": -0.96}, {"element": "Zn", "height_ang": -2.09, "neighbours_ang": "2 S at 2.335, 2 S at 2.384", "bader_charge_e": 0.95}, {"element": "S", "height_ang": -0.66, "neighbours_ang": "2 Zn at 2.384", "bader_charge_e": -1.04}, {"element": "Zn", "height_ang": 0.66, "neighbours_ang": "2 S at 2.399", "bader_charge_e": 1.01}, {"element": "S", "height_ang": 2.12, "neighbours_ang": "2 Zn at 2.342, 2 Zn at 2.399", "bader_charge_e": -0.92}, {"element": "Zn", "height_ang": 3.48, "neighbours_ang": "2 S at 2.330, 2 S at 2.342", "bader_charge_e": 0.96}], "cell_ang": [[3.812, 0.0, 0.0], [0.0, 3.812, 0.0], [0.0, -1.906, 21.739]], "atoms_ang": ["Zn 1.906 1.906 0.591", "S 1.906 0.000 1.933", "Zn 0.000 0.000 3.287", "S 0.000 1.906 4.628", "Zn 1.906 1.906 5.982", "S 1.906 0.000 7.320", "Zn 0.000 0.000 8.670", "S 0.000 1.906 10.102", "Zn 1.906 0.000 11.428", "S 1.906 1.906 12.885", "Zn 0.000 1.906 14.245", "S 0.000 0.000 15.586", "Zn 1.906 0.000 16.940", "S 1.906 1.906 18.281", "Zn 0.000 1.906 19.635", "S 0.000 0.000 20.976"]}}, "perfect_crystal_r2SCAN": {"space_group": "F-43m (216)", "unstrained_cell_to_which_the_indices_refer": {"a_ang": 5.39, "b_ang": 5.39, "c_ang": 5.39, "alpha": 90.0, "beta": 90.0, "gamma": 90.0}, "bulk_modulus_at_fixed_shape_and_sites_GPa": 79, "unstrained_gap_eV": 2.71, "atoms": [{"element": "Zn", "neighbours_ang": "4 S at 2.334", "bader_charge_e": 0.97}, {"element": "S", "neighbours_ang": "4 Zn at 2.334", "bader_charge_e": -0.97}]}, "run_times": ["r²SCAN relaxation of the perfect crystal, in the DFT code (2 atoms): 7 s on 8 vCPUs (AMD EPYC).", "a search of paths of slip on the learned potential PET-MAD (10 atoms): 20 s on 16 vCPUs (Intel Xeon).", "r²SCAN single points of the perfect crystal, in the DFT code (16 atoms): 42 s on 8 vCPUs (Intel Xeon).", "r²SCAN relaxations and single points along a slip, in the DFT code, 2 runs (16 atoms): 75 to 277 s each on 16 vCPUs (Intel Xeon, Intel Xeon 6975P-C).", "HSE06 single points on r²SCAN's structures, in the DFT code (16 atoms): 108 s on 16 vCPUs (Intel Xeon 6975P-C).", "PBEsol search for the perfect crystal's volume, in the DFT code (2 atoms): 4 s on 8 vCPUs (AMD EPYC).", "PBEsol single points on r²SCAN's structures, in the DFT code (16 atoms): 30 s on 16 vCPUs (Intel Xeon 6975P-C).", "LDA search for the perfect crystal's volume, in the DFT code (2 atoms): 4 s on 8 vCPUs (AMD EPYC).", "LDA single points on r²SCAN's structures, in the DFT code (16 atoms): 42 s on 16 vCPUs (Intel Xeon)."]}